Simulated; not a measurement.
{"formula": "CaGeO2(OH)2", "space_group": "Cc", "property": "orbital make-up of the electronic states", "method": {"name": "r²SCAN, with Löwdin's projections of the states", "program": "our DFT code", "known_error": "In our tests on 61 crystals, our DFT code and VASP agreed within 0.05 eV on a centre and 1 point on a share nine times in ten, but another choice of orbitals often changes a share by 10 to 60% of itself, and typically moves a centre by 0.1 eV, or by 0.3 for an early metal's d and 0.7 for a metal's p."}, "notes": ["Our DFT code projects the states on free atoms' orbitals, made orthogonal by Löwdin's method, and our own script averages over energy, so counts and shares are approximate.", "A shell's centre is the mean energy of the middle 80% of its filled states, over all its element's atoms, and its marks are the means around their 10% and 90% points. Its count includes its share of the bonds, so a formally empty shell has one too.", "What a shell has below the lowest energy that is counted, as in the 2s bands of N, O and F, is left out, so its count can be short.", "Energies are from the valence-band top, and states are counted down to −12 eV, or −17 for Ge 4s. A shell may have gaps between its marks, so its centre is a mean and needn't be a level. Weight in a distant band can pull a mark far out, and the centre too.", "The shares of the highest filled and the lowest empty state are means over any states that are degenerate with them. Those within 0.3 eV can differ, since a flatter band nearby can outweigh that state.", "The empty d shell of Ca is projected on for the shares, and not for the counts.", "The d shell of Ca is wide enough to take in part of the neighbours' states, so its weight in the filled states can be too high.", "The remaining notes are on the crystal's structure and ground state.", "The gap in r²SCAN is typically 20 to 30% too narrow, by our tests."], "caution": "Some of these results are doubtful; see the notes after them.", "values": {"filled_shells": {"Ge 4s": {"electrons_per_atom": 0.6, "centre_eV": -6.87, "lower_mark_eV": -7.3, "upper_mark_eV": -4.8}, "Ge 4p": {"electrons_per_atom": 1.0, "centre_eV": -3.76, "lower_mark_eV": -6.2, "upper_mark_eV": -1.9}, "O 2p": {"electrons_per_atom": 5.1, "centre_eV": -2.27, "lower_mark_eV": -6.0, "upper_mark_eV": -0.4}, "H 1s": {"electrons_per_atom": 0.3, "centre_eV": -5.91, "lower_mark_eV": -7.2, "upper_mark_eV": -3.6}}, "shares_within_0.3_eV_of_the_valence_band_top_percent": {"O 2p": 96, "Ca 3d": 2, "Ge 4p": 1, "the rest": 2}, "shares_within_0.3_eV_of_the_conduction_band_bottom_percent": {"Ge 4s": 19, "O 2p": 12, "H 1s": 7, "Ca 3d": 1, "the rest": 62}, "shares_of_the_highest_filled_state_percent": {"O 2p": 96, "Ca 3d": 1, "the rest": 1}, "shares_of_the_lowest_empty_state_percent": {"Ge 4s": 18, "O 2p": 9, "H 1s": 7, "the rest": 66}}, "structure": {"cell": {"a": 6.516, "b": 10.146, "c": 5.971, "beta": 122.04}, "sites": [["Ca", "4a", 0, 0.11, 0], ["Ge", "4a", 0.0027, 0.3806, 0.5082], ["O", "4a", 0.0985, 0.2437, 0.3949], ["O", "4a", 0.2152, 0.0698, 0.7662], ["O", "4a", 0.2273, 0.4982, 0.6141], ["O", "4a", 0.4782, 0.1809, 0.2753], ["H", "4a", 0.0761, 0.3855, 0.922], ["H", "4a", 0.1465, 0.1726, 0.5335]], "relaxed_in": "r²SCAN", "starting_structure": "a guess, made by putting other elements into another crystal's structure, and relaxing or resizing it with learned potentials"}, "ground_state": {"method": "r²SCAN", "program": "our DFT code", "energy_above_hull_meV_per_atom": 0, "magnetic_order": "none"}, "notes_on_the_results": {"notes": ["The rest of the states lies in shells that aren't named, such as most elements' outer s, or in no orbital, as between the atoms. At the conduction-band bottom it is so large that the named shells are a poor description. Most metals' empty p shells aren't projected on, so their neighbours' counts and shares take in part of that weight."]}, "run_times": {"this_property": ["Our DFT code, r²SCAN single point with density of states, 2 runs (16 atoms, 5×5×5 k-mesh, 1,584-point k-mesh for the density of states): 34 to 35 s each on 16 vCPUs (AMD EPYC).", "Of these, the runs added for the analysis of the shells (methods run: r²SCAN) used 9.1 vCPU-minutes.", "Of these, the runs added for the analysis of the band edges (methods run: r²SCAN) used 9.3 vCPU-minutes.", "A calculation may also rest on runs that weren't added for it."]}}